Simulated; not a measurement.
{"material": "R-3m Al₄C₃(0001) on P6₃mc ZnO(0001)A", "family": "junctions of semiconductors and insulators", "design": {"substrate": "ZnO", "film": "Al4C3", "fit": 1}, "method": "One abrupt interface between two stoichiometric slabs in vacuum, at 0 K, with the film strained to the substrate. Indices are on the axes of each space group's standard setting. Each crystal was relaxed beforehand in r²SCAN+rVV10 in VASP. The learned potential PET-MAD ranked its faces and endings, and with D3 chose the arrangement, and but for magnetic metals and some other magnets set the film's thinning and inner displacements and each slab's far face, which DFT holds as they are. r²SCAN+rVV10 in our DFT code (PAW, 480 eV, dipole correction) relaxed up to 6 Å on each side of the interface, and the same atoms of each slab alone, for up to three pairs of endings. The values are those of the pair with the highest work of separation less the cost of its two cuts, which is the potential's less what the bare slabs gain in DFT. Band edges are those of the unstrained bulk crystals in HSE06, plus any spin–orbit shift from r²SCAN in VASP, lined up by the atoms' potentials in each slab's middle, and followed to the interface along any field there.", "check_against_measurements": {"summary": "The valence offsets were compared with published measurements on 103 pairs, whatever face was measured, and the conduction offsets on 40, many of them derived from measured gaps. They were 0.91 and 0.93 eV off (root mean square). Half of the valence offsets were within 0.38 eV, but 19 missed by over 1 eV, and the worst by 3.9 eV. Sorted afterwards, those with a face that is said to be made neutral by a partly filled plane, or with a warning of a field, did no better than predicting no change, and those with a gap of over 6 eV were about 1.2 eV off. The work and the dipole are unchecked. About a fifth of the library was added after this comparison: most of its magnets, ordered alloys and semimetals, every crystal of over 24 atoms, and those with Pr, Nd or a noble gas.", "properties": {"valence offset": {"bar": "missed, with a mean error in a change of 0.92 eV, against a bar of 0.35 and 1.76 for predicting no change", "least_change_taken_as_resolved": "0.95 eV"}, "conduction offset": {"bar": "missed, with a mean error in a change of 0.70 eV, against a bar of 0.35 and 1.42 for predicting no change", "least_change_taken_as_resolved": "0.95 eV"}}}, "known_limit": "Our DFT code often warns that a k-mesh, which is shifted off Γ, lacks the crystal's symmetry. For 107 bulk crystals with that warning, the HSE06 gaps were within 0.1 eV of VASP's. Its effect on the slabs is untested.", "warnings": ["Nothing tests how far the two crystals would react in time, or whether this interface could be grown. Other faces, endings or oxygen contents can give very different values."], "caution": "Some of these results are doubtful; see the notes after them.", "substrate": {"formula": "ZnO", "space_group": "P6_3mc", "lattice_lengths_A": [3.232, 3.232, 5.202], "face": "(0001)A", "cells_in_the_ending": 4, "outer_planes_before_relaxing": "Zn₃, O₄ at 0.6 Å, Zn₄ at 2.6 Å", "on_the_relaxed_bare_face": "each element's outermost atom lies at a depth of 0.0 Å for Zn and 0.2 Å for O", "hse06_gap_eV": 2.52, "r2scan_rvv10_gap_without_spin_orbit_coupling_eV": 1.19, "spin_orbit_coupling_included": true, "bare_ionisation_energy_eV": 6.13, "bare_electron_affinity_eV": 3.61}, "film": {"formula": "Al4C3", "space_group": "R-3m", "lattice_lengths_A": [3.33, 3.33, 24.898], "face": "(0001)", "cells_in_the_ending": 1, "outer_planes_before_relaxing": "Al, C at 0.3 Å, Al at 2.2 Å", "on_the_relaxed_bare_face": "each element's outermost atom lies at a depth of 0.0 Å for Al and 0.3 Å for C", "note": "The lattice lengths are the unstrained crystal's, and the bare levels the strained film's.", "hse06_gap_eV": 2.14, "r2scan_rvv10_gap_without_spin_orbit_coupling_eV": 1.67, "spin_orbit_coupling_included": false, "bare_ionisation_energy_eV": 4.13, "bare_electron_affinity_eV": 1.98}, "fit": "4 cells of Al₄C₃(0001) on 4 of ZnO(0001)A, with [2-1-10] along [11-20], in 36.2 Å² and 156 atoms; the film is strained by −2.9% and −2.9% in the plane and +0.7% along its normal", "values": {"valence_offset_eV": 1.96, "conduction_offset_eV": 1.58, "work_of_separation_J_per_m2": 2.28, "shortest_distance_across_A": 1.96, "interface_dipole_eV": -0.05, "alignment": "staggered (type II), with the lower conduction edge in ZnO and the higher valence edge in Al₄C₃"}, "standard_errors": {"valence_offset_eV": 0.2, "conduction_offset_eV": 0.2, "interface_dipole_eV": 0.2}, "definitions": {"valence_offset_eV": "The film's valence edge less the substrate's.", "conduction_offset_eV": "The film's conduction edge less the substrate's.", "work_of_separation_J_per_m2": "The energy to part the interface into two relaxed slabs, with the film still strained.", "shortest_distance_across_A": "The shortest distance between an atom of the substrate and one of the film.", "interface_dipole_eV": "How far joining raises the film's levels against the substrate's, from where a common vacuum level puts them.", "standard_errors": "Rough allowances for tied endings, a field in a slab, charge in r²SCAN's bands or a semimetal's gap on the k-mesh. They aren't statistical, and leave out the method's own error."}, "search": ["the learned potential PET-MAD, with D3's dispersion, relaxed 32 placings of 2 pairs of endings, and has a work of separation of 2.42 J/m² for this one", "ZnO(0001)A is made neutral by a partly filled outer plane, and ends, before relaxing and in 4 cells of its face, in Zn₃, O₄ at 0.6 Å, Zn₄ at 2.6 Å", "Al₄C₃ ends, before relaxing and in one cell of its face, in Al, C at 0.3 Å, Al at 2.2 Å"], "other_endings": ["in the same DFT with ZnO ending in O, Zn₄ at 2.0 Å, O₄ at 2.6 Å, which ranks 1.00 J/m² behind: valence offset +1.94 eV, conduction offset +1.57 eV, dipole −1.35 eV and work of separation 1.31 J/m², with a bare ionisation energy of 7.42 eV for ZnO and Al–O nearest across (its joined cell's furthest atom, of O, moved 2.04 Å; less sure, for charge in r²SCAN's own bands, states deep in a bare slab's gap, a rearranged joined cell and a rearranged bare slab)"], "bonding": "shortest distance across 1.96 Å (Al–O, the film's atom first); contacts within 1.17 times their covalent radii and 0.7 Å of both atoms' shortest: Al–O 8.3 per nm² at 1.96 Å, C–Zn 8.3 per nm² at 2.12 Å, Al–Zn 24.9 per nm² at 2.57–2.77 Å", "structure": {"cell_A": [[6.464, 0.0, 0.0], [-3.232, 5.598, 0.0], [0.0, 0.0, 60.48]], "symbols": "Zn O O O O Zn Zn Zn Zn O O O O Zn Zn Zn Zn O O O O Zn Zn Zn Zn O O O O Zn Zn Zn Zn O O O O Zn Zn Zn Zn O O O O Zn Zn Zn Zn O O O O Zn Zn Zn Zn O O O O Zn Zn Zn Zn O O O O Zn Zn Zn Al C Al C Al C Al Al C Al C Al C Al Al C Al C Al C Al Al C Al C Al C Al Al C Al C Al C Al Al C Al C Al C Al Al C Al C Al C Al Al C Al C Al C Al Al C Al C Al C Al Al C Al C Al C Al Al C Al C Al C Al Al C Al C Al C Al", "substrate_atoms": 72, "positions_from_the_learned_potential_A": [[-1.61, 2.81, 6.72], [4.85, 1.05, 7.56], [3.32, 3.68, 7.56], [1.62, 0.94, 7.64], [-0.09, 3.69, 7.56], [1.62, 4.67, 7.96], [3.12, 1.81, 8.33], [-1.62, 4.8, 8.34], [0.11, 1.8, 8.33], [1.62, 4.66, 10.04], [3.23, 1.87, 10.28], [-1.62, 4.66, 10.28], [-0.01, 1.87, 10.28], [4.85, 0.89, 10.83], [3.19, 3.75, 10.83], [1.61, 0.93, 10.87], [0.04, 3.75, 10.83], [4.85, 0.93, 12.81], [3.23, 3.73, 12.81], [1.62, 0.93, 12.81], [-0.0, 3.73, 12.81], [1.62, 4.66, 13.44], [3.23, 1.87, 13.44], [-1.62, 4.66, 13.44], [-0.0, 1.87, 13.44], [1.62, 4.66, 15.41], [3.23, 1.87, 15.41], [-1.62, 4.66, 15.41], [-0.0, 1.87, 15.41], [4.85, 0.93, 16.04], [3.23, 3.73, 16.04], [1.62, 0.93, 16.04], [-0.0, 3.73, 16.04], [4.85, 0.93, 18.01], [3.23, 3.73, 18.01], [1.62, 0.93, 18.01], [-0.0, 3.73, 18.01], [1.62, 4.66, 18.64], [3.23, 1.87, 18.64], [-1.62, 4.66, 18.64], [-0.0, 1.87, 18.64], [1.62, 4.66, 20.62], [3.23, 1.87, 20.62], [-1.62, 4.66, 20.62], [-0.0, 1.87, 20.62], [4.85, 0.93, 21.24], [3.23, 3.73, 21.24], [1.62, 0.93, 21.24], [-0.0, 3.73, 21.24], [4.85, 0.93, 23.22], [3.23, 3.73, 23.22], [1.62, 0.93, 23.22], [-0.0, 3.73, 23.22], [1.62, 4.66, 23.84], [3.23, 1.87, 23.84], [-1.62, 4.66, 23.84], [-0.0, 1.87, 23.84], [1.61, 4.67, 25.82], [3.27, 1.89, 25.84], [-1.62, 4.62, 25.84], [-0.05, 1.89, 25.84], [4.84, 0.89, 26.49], [3.19, 3.75, 26.49], [1.61, 0.94, 26.17], [0.03, 3.76, 26.49], [4.84, 0.92, 28.49], [3.21, 3.75, 28.49], [1.61, 0.94, 28.14], [0.01, 3.75, 28.49], [3.16, 1.84, 28.78], [-1.62, 4.74, 28.78], [0.06, 1.84, 28.77], [3.23, 1.87, 53.76], [1.61, 0.94, 53.47], [1.61, 0.95, 51.54], [3.23, 1.88, 50.52], [3.23, 0.01, 49.53], [3.22, 0.01, 47.62], [3.22, 1.88, 47.27], [3.22, 0.01, 45.45], [3.22, 1.88, 45.09], [3.22, 1.88, 43.18], [3.22, 0.01, 42.18], [4.84, 0.95, 41.18], [4.84, 0.95, 39.27], [3.22, 0.01, 38.92], [-0.01, 3.74, 37.09], [3.22, 0.01, 36.74], [3.21, 0.02, 34.82], [1.61, 0.94, 33.77], [3.28, 1.91, 32.81], [3.25, 1.89, 30.89], [3.14, 3.79, 30.44], [-1.62, 4.67, 53.76], [3.23, 3.74, 53.47], [3.23, 3.74, 51.54], [-1.62, 4.68, 50.52], [-1.62, 2.81, 49.53], [4.84, 2.81, 47.62], [-1.62, 4.68, 47.27], [4.84, 2.81, 45.45], [-1.63, 4.68, 45.09], [-1.62, 4.68, 43.18], [4.84, 2.81, 42.18], [-0.01, 3.75, 41.18], [-0.01, 3.74, 39.27], [4.84, 2.81, 38.92], [4.84, 0.95, 37.09], [4.84, 2.81, 36.74], [4.84, 2.81, 34.85], [3.24, 3.73, 33.86], [-1.62, 4.61, 32.81], [-1.62, 4.64, 30.89], [1.61, 0.94, 30.9], [-0.01, 1.87, 53.76], [4.84, 0.94, 53.47], [4.84, 0.95, 51.54], [-0.01, 1.88, 50.52], [-0.0, 0.01, 49.53], [6.46, 0.01, 47.62], [-0.01, 1.88, 47.27], [6.46, 0.01, 45.45], [-0.01, 1.88, 45.09], [-0.01, 1.88, 43.18], [6.46, 0.01, 42.18], [1.61, 0.95, 41.18], [1.61, 0.95, 39.27], [6.46, 0.01, 38.92], [3.22, 3.74, 37.09], [6.45, 0.01, 36.74], [0.01, 0.02, 34.82], [4.84, 0.96, 33.86], [-0.07, 1.91, 32.81], [-0.03, 1.88, 30.89], [0.08, 3.79, 30.44], [1.61, 4.67, 53.76], [-0.01, 3.74, 53.47], [-0.0, 3.74, 51.54], [1.61, 4.68, 50.52], [1.61, 2.81, 49.53], [1.61, 2.81, 47.62], [1.61, 4.68, 47.27], [1.61, 2.81, 45.45], [1.61, 4.68, 45.09], [1.61, 4.68, 43.18], [1.61, 2.81, 42.18], [3.22, 3.75, 41.18], [3.22, 3.74, 39.27], [1.61, 2.81, 38.92], [1.61, 0.95, 37.09], [1.61, 2.81, 36.74], [1.61, 2.78, 34.82], [-0.02, 3.73, 33.87], [1.61, 4.67, 32.89], [1.61, 4.67, 31.05], [4.84, 0.84, 30.44]], "relaxed_positions_A": [[-1.61, 2.81, 6.72], [4.85, 1.05, 7.56], [3.32, 3.68, 7.56], [1.62, 0.94, 7.64], [-0.09, 3.69, 7.56], [1.62, 4.67, 7.96], [3.12, 1.81, 8.33], [-1.62, 4.8, 8.34], [0.11, 1.8, 8.33], [1.62, 4.66, 10.04], [3.23, 1.87, 10.28], [-1.62, 4.66, 10.28], [-0.01, 1.87, 10.28], [4.85, 0.89, 10.83], [3.19, 3.75, 10.83], [1.61, 0.93, 10.87], [0.04, 3.75, 10.83], [4.85, 0.93, 12.81], [3.23, 3.73, 12.81], [1.62, 0.93, 12.81], [0.0, 3.73, 12.81], [1.62, 4.66, 13.44], [3.23, 1.87, 13.44], [-1.62, 4.66, 13.44], [0.0, 1.87, 13.44], [1.62, 4.66, 15.41], [3.23, 1.87, 15.41], [-1.62, 4.66, 15.41], [0.0, 1.87, 15.41], [4.85, 0.93, 16.04], [3.23, 3.73, 16.04], [1.62, 0.93, 16.04], [0.0, 3.73, 16.04], [4.85, 0.93, 18.01], [3.23, 3.73, 18.01], [1.62, 0.93, 18.01], [0.0, 3.73, 18.01], [1.62, 4.66, 18.64], [3.23, 1.87, 18.64], [-1.62, 4.66, 18.64], [0.0, 1.87, 18.64], [1.62, 4.66, 20.62], [3.23, 1.87, 20.62], [-1.62, 4.66, 20.62], [0.0, 1.87, 20.62], [4.85, 0.93, 21.24], [3.23, 3.73, 21.24], [1.62, 0.93, 21.24], [0.0, 3.73, 21.24], [4.85, 0.93, 23.22], [3.23, 3.73, 23.22], [1.62, 0.93, 23.22], [0.0, 3.73, 23.22], [1.62, 4.66, 23.84], [3.23, 1.87, 23.84], [-1.62, 4.66, 23.84], [0.0, 1.87, 23.84], [1.61, 4.67, 25.81], [3.28, 1.89, 25.82], [-1.62, 4.61, 25.82], [-0.05, 1.9, 25.82], [4.85, 0.89, 26.51], [3.19, 3.76, 26.51], [1.61, 0.94, 26.16], [0.04, 3.76, 26.51], [4.84, 0.92, 28.5], [3.21, 3.75, 28.5], [1.61, 0.94, 28.1], [0.01, 3.75, 28.5], [3.15, 1.83, 28.79], [-1.62, 4.75, 28.79], [0.07, 1.83, 28.79], [3.23, 1.87, 53.79], [1.62, 0.93, 53.51], [1.62, 0.94, 51.58], [3.23, 1.87, 50.55], [3.23, 0.0, 49.57], [3.23, 0.0, 47.66], [3.23, 1.87, 47.31], [3.23, 0.0, 45.48], [3.23, 1.87, 45.13], [3.23, 1.87, 43.22], [3.23, 0.01, 42.22], [4.84, 0.94, 41.22], [4.84, 0.94, 39.31], [3.23, 0.0, 38.95], [-0.0, 3.74, 37.13], [3.23, 0.0, 36.78], [3.21, 0.01, 34.85], [1.61, 0.94, 33.8], [3.28, 1.9, 32.84], [3.25, 1.88, 30.91], [3.14, 3.79, 30.46], [-1.62, 4.67, 53.79], [3.23, 3.73, 53.51], [3.23, 3.74, 51.58], [-1.62, 4.67, 50.55], [-1.62, 2.8, 49.57], [4.84, 2.8, 47.66], [-1.62, 4.67, 47.31], [4.84, 2.8, 45.48], [-1.62, 4.67, 45.13], [-1.62, 4.67, 43.22], [4.84, 2.8, 42.22], [-0.0, 3.74, 41.22], [-0.0, 3.74, 39.31], [4.84, 2.8, 38.95], [4.84, 0.94, 37.13], [4.84, 2.8, 36.78], [4.84, 2.8, 34.89], [3.24, 3.73, 33.89], [-1.62, 4.6, 32.84], [-1.62, 4.64, 30.91], [1.61, 0.94, 30.91], [-0.0, 1.87, 53.79], [4.85, 0.93, 53.51], [4.85, 0.94, 51.58], [-0.0, 1.87, 50.55], [0.0, 0.0, 49.57], [6.46, 0.0, 47.66], [-0.0, 1.87, 47.31], [6.46, 0.0, 45.48], [-0.0, 1.87, 45.13], [-0.0, 1.87, 43.22], [6.46, 0.01, 42.22], [1.61, 0.94, 41.22], [1.61, 0.94, 39.31], [6.46, 0.0, 38.95], [3.23, 3.74, 37.13], [6.46, 0.0, 36.78], [0.01, 0.01, 34.85], [4.84, 0.95, 33.89], [-0.06, 1.9, 32.84], [-0.03, 1.88, 30.91], [0.08, 3.79, 30.46], [1.61, 4.67, 53.79], [-0.0, 3.73, 53.51], [0.0, 3.74, 51.58], [1.62, 4.67, 50.55], [1.62, 2.8, 49.57], [1.61, 2.8, 47.66], [1.61, 4.67, 47.31], [1.61, 2.8, 45.48], [1.61, 4.67, 45.13], [1.61, 4.67, 43.22], [1.61, 2.8, 42.22], [3.23, 3.74, 41.22], [3.23, 3.74, 39.31], [1.61, 2.8, 38.95], [1.61, 0.94, 37.13], [1.61, 2.8, 36.78], [1.61, 2.78, 34.85], [-0.02, 3.73, 33.89], [1.61, 4.67, 32.92], [1.61, 4.67, 31.07], [4.84, 0.84, 30.46]], "largest_force_eV_per_A": 0.018}, "notes_on_the_results": {"warnings": ["Alone, the slab of ZnO carries a field, by which its bare levels were moved 0.77 eV.", "Alone, the slab of ZnO has states deep in its gap, as a face that isn't fully reconstructed does. Its bare levels, the dipole and the work may therefore be far from a real surface's, and so may the line-up where the crystals hardly bond.", "In r²SCAN's narrower gaps the two crystals' bands overlap, so charge that passes between them may make the offsets too small."]}, "run_times": ["structure search with the learned potential PET-MAD and D3 (156 atoms): 475 s on 16 vCPUs (AMD EPYC).", "r²SCAN+rVV10 potentials and edges of a bulk crystal in our DFT code, 2 runs (4 to 7 atoms): 4 to 5 s each on 16 vCPUs (AMD EPYC).", "HSE06 band edges of a bulk crystal in our DFT code, 2 runs (4 to 7 atoms): 13 to 17 s each on 16 vCPUs (AMD EPYC, Intel Xeon).", "r²SCAN+rVV10 relaxation of a slab in our DFT code, 5 runs (72 to 156 atoms): 84 to 1,166 s each on 16 vCPUs (AMD EPYC).", "r²SCAN+rVV10 single point of a slab in our DFT code, 5 runs (72 to 156 atoms): 34 to 236 s each on 16 vCPUs (AMD EPYC, Intel Xeon)."]}